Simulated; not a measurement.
{"property": "local vibrational modes of a defect", "host": "4H-SiC", "formula": "SiC", "defect": "P on a site of C paired with vanadium (V, which isn't a vacancy) on a site of Si", "symbol": "P_C–V_Si", "charge": "+1", "space_group_of_the_host": "P6_3mc", "series": ["Local modes of P on a site of C paired with another defect, in 4H-SiC", "Local modes of P_C–V_Si in 4H-SiC, by charge", "Local modes of P_C–V_Si(+1) across hosts"], "method": "Every value is calculated by DFT, and not measured, in the plane-wave PAW program VASP 6.6.1, and is in the meta-GGA r²SCAN unless it's under another method's name. The cell has 96 sites, on the lattice of r²SCAN in our DFT code, with one mean-value k-point, a cutoff of 500 eV and the PAW files C_GW_new, P_GW, Si and V_sv_GW. Its charge has a uniform background, and its forces no correction for that. Each run began with a rough one in PBEsol, from neutral atoms, whose mismatch in charge can set off a BRMIX warning there. The form and spin that it starts from were the lowest at this charge in HSE06, in a search of many sites, shapes and spins in our DFT code, on an earlier build, in which this charge is stable for some Fermi levels. That leaves out states whose carrier spreads into the host's bands. Such a search misses a lower form in about 4% of cases. r²SCAN relaxed that start, and moved the light atom (P#1) by ±0.02 Å along three axes. The other force constants began as the perfect supercell's in r²SCAN, with guessed springs for new bonds. Those that a local mode needs were then calculated, by further moves along it, until at least 95% of it lay along calculated moves. That analysis is by our own code. To compare methods, the screened hybrid HSE06 and the GGAs PBEsol and RPBE were each set to relax the defect in that cell, and to move one light atom there along its stiffest axis. All keep that one lattice. Each method's own would change its values. There is no dispersion term, spin–orbit coupling, temperature or zero-point expansion of the lattice.", "lab_check": "For modes of heavier atoms, r²SCAN passed a check against 45 measured lines in semiconductors, with none in an oxide. It found no mode for one. Its harmonic values of the rest were 2.0% off on average and 9% at worst, and its changes between defects in one host were 8% off, with the right sign in 269 of the 270 that were over 3%. HSE06 was about 2% off, and PBEsol and RPBE 3 to 4% too low. Over both H and heavier atoms, 45 isotope shifts were 4.6% off. Most of the measured lines were read in abstracts, reviews and tables, and no mode in a gap of the host's bands was among them.", "known_error": "In 95 defects in oxides, nitrides and other crystals with wide gaps, a cell of about twice this size changed local modes by 0.5% on average and 2.6% at most, but for one that relaxed otherwise. A 2×2×2 k-mesh changed those of about 120 defects by 0.2% on average and 3% at most. Harder PAW files at 950 eV changed 115 defects' modes by 0.5% on average and 7% at most. Moving every atom changed three defects' by at most 0.2%. A mode near a band's edge can count as local in one cell and not in another, and one can be missed if it's weakly localised, above all in a gap, or if it lies mostly on a displaced neighbour. Under 1,000 cm⁻¹ HSE06's values, which come from its forces, are now and then rough. ", "definitions": "A local mode here lies outside the perfect crystal's phonon bands (over 1% above their top, or in a gap and 2.5% clear of them), and has at least 30% of its kinetic energy on the light atoms and their neighbours. The defect's other atoms may have modes of their own, which are given apart, and only where they were calculated and lie over 2% above the bands. The point group is that of the atoms within about 3 Å of the defect, to 0.05 Å. Modes that it makes degenerate are given as one, at their mean, since the cell's shape and its k-points can split them, and can lower the point group too. Wavenumbers are harmonic unless they're called anharmonic, and are for each element's commonest isotope. Whether a mode shows in infrared absorption or Raman scattering isn't calculated. A light atom's force constants and own wavenumbers are with every other atom held, along its three principal axes, and aren't lines of a spectrum. Its quartiles are those of the wavenumbers among which its kinetic energy along that axis is shared once all atoms move. Inside the host's bands these are rough, since they rest mostly on the perfect crystal's force constants, and are no sharp lines. A small v is a vacancy.", "structure_in_r²SCAN": {"shape": "One P lies on a 4-fold site of C, with 3 Si at 2.16 to 2.17 Å and 1 V at 2.30 Å. One V lies 0.65 Å from a 4-fold site of Si, with 4 C at 1.90 to 2.40 Å, 1 P at 2.30 Å and 1 Si at 2.63 Å. Those two atoms are 2.30 Å apart.", "point_group": "Cs, but within 0.15 Å of C3v", "atoms_Å": {"P#1": "0.000 0.000 0.000", "Si#2": "1.704 -0.973 0.904", "Si#3": "-1.708 -0.972 0.902", "Si#4": "-0.003 1.974 0.899", "V#5": "0.005 -0.047 -2.303"}, "largest_force_left_eV/Å": 0.007}, "electrons_in_r²SCAN": {"net_spin_μB": 1, "moments_in_the_atoms'_spheres_μB": {"V#5": 0.82}, "least_gap_within_one_spin_at_the_k_point_eV": 0.86, "energies_of_other_net_spins_above_it_unrelaxed_eV": {"3 μB": 1.78}}, "top_of_the_host's_phonon_bands_in_r²SCAN": "956 cm⁻¹, from the force constants of a perfect cell of 160 sites. Those lack the long-range field of the longest longitudinal optical waves, which may lie higher, or in a gap. Without that field a gap among the optical bands can also close, and a mode in it then isn't listed.", "local_modes": "In r²SCAN none was found about P#1, whose motion is shared among the host's own modes, or only weakly localised.", "light_atoms_in_r²SCAN": [{"atom": "P#1", "neighbours_Å": {"Si#2": 2.16, "Si#3": 2.162, "Si#4": 2.169, "V#5": 2.304}, "principal_axes": [{"axis": "0.98 -0.18 0.10", "force_constant_eV/Å²": 23.3, "own_wavenumber_cm⁻¹": 452, "quartiles_cm⁻¹": [260, 410, 590]}, {"axis": "0.19 0.97 -0.13", "force_constant_eV/Å²": 22.9, "own_wavenumber_cm⁻¹": 448, "quartiles_cm⁻¹": [260, 410, 590]}, {"axis": "-0.07 0.15 0.99", "force_constant_eV/Å²": 21.5, "own_wavenumber_cm⁻¹": 434, "quartiles_cm⁻¹": [280, 450, 530]}]}], "own_wavenumber_of_P#1_along_its_stiffest_axis": {"by_method_cm⁻¹": {"r²SCAN": 452, "HSE06": 453, "PBEsol": 432, "RPBE": 440}, "methods'_range_as_%_of_their_mean": 4.9}, "bonds_by_method_Å": {"mean from P#1 to Si#2, Si#3 and Si#4": {"r²SCAN": 2.164, "HSE06": 2.166, "PBEsol": 2.176, "RPBE": 2.171}}, "host_crystal": {"primitive_cell_Å": ["3.0779 0.0000 0.0000", "-1.5390 2.6655 0.0000", "0.0000 0.0000 10.0772"], "supercell_matrices": {"96 sites": [[4, 2, 0], [-2, 2, 0], [1, 2, 1]]}}, "run_times": ["r²SCAN relaxation, force constants and local modes, in VASP, in the small cell (96 atoms): 2,861 s on 16 vCPUs (AMD EPYC).", "HSE06 relaxation and displacements, in VASP, in the small cell (96 atoms): 6,856 s on 32 vCPUs (AMD EPYC).", "PBEsol relaxation and displacements, in VASP, in the small cell (96 atoms): 660 s on 16 vCPUs (AMD EPYC).", "RPBE relaxation and displacements, in VASP, in the small cell (96 atoms): 1,226 s on 16 vCPUs (AMD EPYC).", "r²SCAN single point at another spin, in VASP, in the small cell (96 atoms): 166 s on 16 vCPUs (Intel Xeon)."]}